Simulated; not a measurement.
{"material": "P4/nmm SnO(001) on P2₁/c La₂Si₂O₇(011)", "family": "junctions of semiconductors and insulators", "design": {"substrate": "La2Si2O7", "film": "SnO", "fit": 1}, "method": "One abrupt interface between two stoichiometric slabs in vacuum, at 0 K, with the film strained to the substrate. Indices are on the axes of each space group's standard setting. Each crystal was relaxed beforehand in r²SCAN+rVV10 in VASP. The learned potential PET-MAD ranked its faces and endings, and with D3 chose the arrangement, and but for magnetic metals and some other magnets set the film's thinning and inner displacements and each slab's far face, which DFT holds as they are. r²SCAN+rVV10 in our DFT code (PAW, 480 eV, dipole correction) relaxed up to 6 Å on each side of the interface, and the same atoms of each slab alone, for up to three pairs of endings. The values are those of the pair with the highest work of separation less the cost of its two cuts, which is the potential's less what the bare slabs gain in DFT. Band edges are those of the unstrained bulk crystals in HSE06, plus any spin–orbit shift from r²SCAN in VASP, lined up by the atoms' potentials in each slab's middle, and followed to the interface along any field there.", "check_against_measurements": {"summary": "The valence offsets were compared with published measurements on 103 pairs, whatever face was measured, and the conduction offsets on 40, many of them derived from measured gaps. They were 0.91 and 0.93 eV off (root mean square). Half of the valence offsets were within 0.38 eV, but 19 missed by over 1 eV, and the worst by 3.9 eV. Sorted afterwards, those with a face that is said to be made neutral by a partly filled plane, or with a warning of a field, did no better than predicting no change, and those with a gap of over 6 eV were about 1.2 eV off. The work and the dipole are unchecked. About a fifth of the library was added after this comparison: most of its magnets, ordered alloys and semimetals, every crystal of over 24 atoms, and those with Pr, Nd or a noble gas.", "properties": {"valence offset": {"bar": "missed, with a mean error in a change of 0.92 eV, against a bar of 0.35 and 1.76 for predicting no change", "least_change_taken_as_resolved": "0.95 eV"}, "conduction offset": {"bar": "missed, with a mean error in a change of 0.70 eV, against a bar of 0.35 and 1.42 for predicting no change", "least_change_taken_as_resolved": "0.95 eV"}}}, "warnings": ["Only those faces of La₂Si₂O₇ that have small cells were tried, so it may have one of lower energy.", "Nothing tests how far the two crystals would react in time, or whether this interface could be grown. Other faces, endings or oxygen contents can give very different values."], "caution": "Some of these results are doubtful; see the notes after them.", "substrate": {"formula": "La2Si2O7", "space_group": "P2_1/c", "lattice_lengths_A": [5.424, 8.746, 14.177], "face": "(011)", "cells_in_the_ending": 1, "outer_planes_before_relaxing": "La, La at 0.4 Å, O₂ at 0.9 Å, O₃ at 1.4 Å (the cut goes through a plane of La₂O, and leaves it partly filled, with La)", "on_the_relaxed_bare_face": "each element's outermost atom lies at a depth of 0.0 Å for La, 0.2 Å for O and 1.2 Å for Si", "hse06_gap_eV": 6.95, "r2scan_rvv10_gap_without_spin_orbit_coupling_eV": 5.57, "spin_orbit_coupling_included": true, "bare_ionisation_energy_eV": 5.21, "bare_electron_affinity_eV": -1.74}, "film": {"formula": "SnO", "space_group": "P4/nmm", "lattice_lengths_A": [3.797, 3.797, 4.771], "face": "(001)", "cells_in_the_ending": 1, "outer_planes_before_relaxing": "Sn, O₂ at 1.2 Å, Sn at 2.3 Å", "on_the_relaxed_bare_face": "each element's outermost atom lies at a depth of 0.0 Å for Sn and 1.2 Å for O", "note": "The lattice lengths are the unstrained crystal's, and the bare levels the strained film's.", "hse06_gap_eV": 0.24, "r2scan_rvv10_gap_without_spin_orbit_coupling_eV": -0.01, "spin_orbit_coupling_included": true, "bare_ionisation_energy_eV": 4.36, "bare_electron_affinity_eV": 4.12}, "fit": "6 cells of SnO(001) on 1 of La₂Si₂O₇(011), with [110] along [100], in 85.6 Å² and 252 atoms; the film is strained by +1.0% and −2.1% in the plane and +0.7% along its normal", "values": {"valence_offset_eV": 1.82, "conduction_offset_eV": -4.89, "work_of_separation_J_per_m2": 0.32, "shortest_distance_across_A": 3.19, "interface_dipole_eV": 0.98, "alignment": "straddling (type I), with the lower conduction edge in SnO and the higher valence edge in SnO"}, "standard_errors": {}, "definitions": {"valence_offset_eV": "The film's valence edge less the substrate's.", "conduction_offset_eV": "The film's conduction edge less the substrate's.", "work_of_separation_J_per_m2": "The energy to part the interface into two relaxed slabs, with the film still strained.", "shortest_distance_across_A": "The shortest distance between an atom of the substrate and one of the film.", "interface_dipole_eV": "How far joining raises the film's levels against the substrate's, from where a common vacuum level puts them."}, "search": ["the learned potential PET-MAD, with D3's dispersion, relaxed 32 placings, and has a work of separation of 0.45 J/m² for this one", "La₂Si₂O₇ ends, before relaxing and in one cell of its face, in La, La at 0.4 Å, O₂ at 0.9 Å, O₃ at 1.4 Å (the cut goes through a plane of La₂O, and leaves it partly filled, with La)", "SnO ends, before relaxing and in one cell of its face, in Sn, O₂ at 1.2 Å, Sn at 2.3 Å"], "other_endings": [], "bonding": "shortest distance across 3.19 Å (Sn–O, the film's atom first); contacts within 1.17 times their covalent radii and 0.7 Å of both atoms' shortest: Sn–La 4.7 per nm² at 3.48–3.96 Å", "structure": {"cell_A": [[5.424, 0.0, 0.0], [-0.094, 15.782, 0.0], [0.0, 0.0, 60.48]], "symbols": "La La O O O O O La O Si O O Si O Si Si O O O La O O O O La O O O Si Si O Si O O Si O La O O O O O La La La La O O O O O La O Si O O Si O Si Si O O O La O O O O La O O O Si Si O Si O O Si O La O O O O O La La La La O O O O O La O Si O O Si O Si Si O O O La O O O O La O O O Si Si O Si O O Si O La O O O O O La La Sn O O Sn Sn O O Sn Sn O O Sn Sn O O Sn Sn O O Sn Sn O O Sn Sn O O Sn Sn O O Sn Sn O O Sn Sn O O Sn Sn O O Sn Sn O O Sn Sn O O Sn Sn O O Sn Sn O O Sn Sn O O Sn Sn O O Sn Sn O O Sn Sn O O Sn Sn O O Sn Sn O O Sn Sn O O Sn Sn O O Sn Sn O O Sn Sn O O Sn Sn O O Sn Sn O O Sn Sn O O Sn Sn O O Sn Sn O O Sn", "substrate_atoms": 132, "positions_from_the_learned_potential_A": [[4.16, 8.81, 7.32], [4.36, 2.79, 7.53], [2.6, 10.46, 7.54], [-0.06, 10.71, 7.9], [1.25, 2.45, 7.76], [4.0, 0.8, 8.14], [0.51, 7.66, 7.98], [3.93, 12.67, 8.53], [2.92, 4.25, 8.73], [1.4, 10.67, 8.63], [3.04, 7.55, 8.85], [0.16, 4.46, 8.8], [1.49, 3.54, 8.93], [5.3, 14.54, 9.21], [1.48, 7.85, 9.27], [4.06, 15.57, 9.39], [1.75, 12.05, 9.36], [2.79, 14.56, 9.52], [1.4, 9.43, 9.7], [4.2, 5.78, 10.17], [1.45, 2.93, 10.47], [1.0, 6.94, 10.51], [4.53, 12.32, 10.62], [4.27, 0.71, 10.74], [1.28, 13.65, 11.11], [3.96, 10.02, 11.69], [2.75, 4.85, 11.86], [3.74, 7.36, 11.95], [1.52, 3.78, 11.86], [4.14, 11.61, 12.01], [0.16, 4.64, 12.14], [4.21, 0.27, 12.29], [-0.08, 15.01, 12.64], [2.79, 12.22, 12.67], [3.97, 8.76, 12.68], [2.75, 15.26, 12.71], [1.4, 6.82, 12.84], [-0.04, 11.92, 13.0], [1.87, 2.88, 13.15], [4.5, 1.54, 13.24], [5.34, 8.67, 13.58], [2.75, 8.84, 13.79], [4.08, 3.81, 13.98], [1.36, 0.88, 14.14], [4.07, 13.66, 14.41], [1.35, 10.73, 14.57], [2.68, 5.7, 14.76], [0.09, 5.87, 14.97], [0.93, 13.0, 15.3], [3.55, 11.66, 15.39], [0.04, 2.62, 15.54], [4.02, 7.72, 15.71], [2.58, 15.06, 15.83], [1.45, 5.78, 15.86], [2.63, 2.32, 15.87], [-0.01, 15.32, 15.91], [1.21, 14.27, 16.26], [5.3, 9.88, 16.37], [1.28, 2.92, 16.56], [3.94, 10.74, 16.66], [1.74, 7.15, 16.66], [2.71, 9.69, 16.77], [1.45, 4.51, 16.87], [4.11, 0.99, 17.35], [1.22, 13.83, 17.82], [0.89, 2.11, 17.89], [4.54, 7.59, 17.93], [4.11, 11.64, 18.01], [1.32, 8.71, 18.48], [3.98, 5.18, 18.96], [2.71, 0.0, 19.06], [3.69, 2.54, 19.16], [1.39, 14.73, 19.17], [4.15, 6.77, 19.27], [0.03, 15.59, 19.46], [4.12, 11.21, 19.57], [5.34, 10.16, 19.92], [2.79, 7.38, 19.95], [3.97, 3.91, 19.96], [2.75, 10.42, 19.99], [1.4, 1.97, 20.12], [5.38, 7.08, 20.28], [1.78, 13.81, 20.43], [4.4, 12.47, 20.52], [5.34, 3.82, 20.86], [2.75, 3.99, 21.07], [3.98, 14.75, 21.26], [1.26, 11.81, 21.42], [4.07, 8.82, 21.69], [1.35, 5.88, 21.85], [2.68, 0.85, 22.04], [0.09, 1.02, 22.25], [0.93, 8.15, 22.58], [3.55, 6.81, 22.67], [-0.05, 13.55, 22.82], [4.02, 2.88, 22.99], [2.58, 10.21, 23.11], [1.45, 0.94, 23.13], [2.53, 13.24, 23.14], [-0.0, 10.47, 23.11], [1.21, 9.43, 23.53], [5.27, 5.07, 23.66], [1.19, 13.87, 23.83], [3.9, 5.91, 23.96], [1.69, 2.35, 23.85], [2.68, 4.84, 23.95], [1.37, 15.46, 24.13], [4.07, 11.81, 24.74], [1.09, 9.02, 25.08], [0.8, 13.14, 25.2], [4.45, 2.76, 25.26], [3.97, 6.78, 25.33], [1.22, 3.91, 25.67], [4.05, 0.31, 26.1], [2.54, 10.9, 26.29], [3.55, 13.47, 26.33], [1.26, 9.91, 26.46], [3.98, 1.89, 26.53], [0.03, 10.96, 26.65], [3.91, 6.17, 26.87], [5.22, 5.22, 26.99], [2.45, 2.21, 26.98], [3.96, 14.81, 27.11], [2.47, 5.47, 27.04], [1.47, 12.81, 27.33], [5.02, 2.12, 27.75], [1.39, 8.9, 27.69], [4.13, 7.25, 28.05], [-0.0, 14.72, 27.82], [2.78, 14.98, 28.23], [1.04, 6.87, 28.3], [1.3, 0.87, 28.45], [2.25, 10.14, 53.16], [0.88, 11.45, 51.99], [3.6, 11.45, 51.98], [2.23, 12.77, 50.83], [2.24, 10.13, 48.25], [0.88, 11.44, 47.09], [3.59, 11.44, 47.08], [2.23, 12.76, 45.93], [2.24, 10.13, 43.44], [0.88, 11.44, 42.29], [3.59, 11.44, 42.28], [2.23, 12.76, 41.13], [2.24, 10.13, 38.64], [0.88, 11.44, 37.48], [3.59, 11.44, 37.48], [2.23, 12.76, 36.32], [2.2, 10.18, 33.61], [0.83, 11.45, 32.39], [3.54, 11.45, 32.38], [2.2, 12.77, 31.24], [2.22, 15.4, 53.16], [0.94, 0.93, 51.99], [3.66, 0.93, 51.98], [2.3, 2.25, 50.83], [2.21, 15.39, 48.25], [0.94, 0.92, 47.09], [3.65, 0.92, 47.08], [2.29, 2.24, 45.93], [2.21, 15.39, 43.44], [0.94, 0.92, 42.29], [3.65, 0.92, 42.28], [2.29, 2.24, 41.13], [2.21, 15.39, 38.64], [0.94, 0.92, 37.48], [3.65, 0.92, 37.48], [2.29, 2.24, 36.32], [2.26, 15.33, 33.7], [0.99, 0.94, 32.68], [3.7, 0.94, 32.59], [2.32, 2.25, 31.49], [4.95, 12.77, 53.16], [3.58, 14.08, 51.99], [0.87, 14.08, 51.98], [4.93, 15.4, 50.83], [4.94, 12.76, 48.25], [3.58, 14.07, 47.09], [0.86, 14.07, 47.08], [4.93, 15.39, 45.93], [4.94, 12.76, 43.44], [3.58, 14.07, 42.29], [0.86, 14.07, 42.28], [4.93, 15.39, 41.13], [4.94, 12.76, 38.64], [3.58, 14.07, 37.48], [0.86, 14.07, 37.48], [4.93, 15.39, 36.32], [4.92, 12.73, 33.56], [3.6, 14.1, 32.35], [0.9, 14.09, 32.45], [4.97, 15.47, 31.4], [2.28, 4.88, 53.16], [0.91, 6.19, 51.99], [3.63, 6.19, 51.98], [2.26, 7.51, 50.83], [2.28, 4.87, 48.25], [0.91, 6.18, 47.09], [3.62, 6.18, 47.08], [2.26, 7.5, 45.93], [2.28, 4.87, 43.44], [0.91, 6.18, 42.29], [3.62, 6.18, 42.28], [2.26, 7.5, 41.13], [2.28, 4.87, 38.64], [0.91, 6.18, 37.48], [3.62, 6.18, 37.48], [2.26, 7.5, 36.32], [2.31, 4.88, 33.8], [0.92, 6.19, 32.7], [3.63, 6.18, 32.58], [2.23, 7.46, 31.46], [5.01, 2.25, 53.16], [3.64, 3.56, 51.99], [0.93, 3.56, 51.98], [4.99, 4.88, 50.83], [5.0, 2.24, 48.25], [3.64, 3.55, 47.09], [0.93, 3.55, 47.08], [4.99, 4.87, 45.93], [5.0, 2.24, 43.44], [3.64, 3.55, 42.29], [0.93, 3.55, 42.28], [4.99, 4.87, 41.13], [5.0, 2.24, 38.64], [3.64, 3.55, 37.48], [0.93, 3.55, 37.48], [4.99, 4.87, 36.32], [5.04, 2.25, 33.79], [3.67, 3.56, 32.56], [0.97, 3.56, 32.6], [5.03, 4.9, 31.46], [4.98, 7.51, 53.16], [3.61, 8.82, 51.99], [0.9, 8.82, 51.98], [4.96, 10.14, 50.83], [4.97, 7.5, 48.25], [3.61, 8.81, 47.09], [0.9, 8.81, 47.08], [4.96, 10.13, 45.93], [4.97, 7.5, 43.44], [3.61, 8.81, 42.29], [0.9, 8.81, 42.28], [4.96, 10.13, 41.13], [4.97, 7.5, 38.64], [3.61, 8.81, 37.48], [0.9, 8.81, 37.48], [4.96, 10.13, 36.32], [4.94, 7.55, 33.75], [3.54, 8.81, 32.5], [0.83, 8.81, 32.51], [4.92, 10.07, 31.24]], "relaxed_positions_A": [[4.16, 8.81, 7.32], [4.36, 2.79, 7.53], [2.6, 10.46, 7.54], [-0.06, 10.71, 7.9], [1.25, 2.45, 7.76], [4.0, 0.8, 8.14], [0.51, 7.66, 7.98], [3.93, 12.67, 8.53], [2.92, 4.25, 8.73], [1.4, 10.67, 8.63], [3.04, 7.55, 8.85], [0.16, 4.46, 8.8], [1.49, 3.54, 8.93], [5.3, 14.54, 9.21], [1.48, 7.85, 9.27], [4.06, 15.57, 9.39], [1.75, 12.05, 9.36], [2.79, 14.56, 9.52], [1.4, 9.43, 9.7], [4.2, 5.78, 10.17], [1.45, 2.93, 10.47], [1.0, 6.94, 10.51], [4.53, 12.32, 10.62], [4.27, 0.71, 10.74], [1.28, 13.65, 11.11], [3.96, 10.02, 11.69], [2.75, 4.85, 11.86], [3.74, 7.36, 11.95], [1.52, 3.78, 11.86], [4.14, 11.61, 12.01], [0.16, 4.64, 12.14], [4.21, 0.27, 12.29], [-0.08, 15.01, 12.64], [2.79, 12.22, 12.67], [3.97, 8.76, 12.68], [2.75, 15.26, 12.71], [1.4, 6.82, 12.84], [-0.04, 11.92, 13.0], [1.87, 2.88, 13.15], [4.5, 1.54, 13.24], [5.34, 8.67, 13.58], [2.75, 8.84, 13.79], [4.08, 3.81, 13.98], [1.36, 0.88, 14.14], [4.07, 13.66, 14.41], [1.35, 10.73, 14.57], [2.68, 5.7, 14.76], [0.09, 5.87, 14.97], [0.93, 13.0, 15.3], [3.55, 11.66, 15.39], [0.04, 2.62, 15.54], [4.02, 7.72, 15.71], [2.58, 15.06, 15.83], [1.45, 5.78, 15.86], [2.63, 2.32, 15.87], [-0.01, 15.32, 15.91], [1.21, 14.27, 16.26], [5.3, 9.88, 16.37], [1.28, 2.92, 16.56], [3.94, 10.74, 16.66], [1.74, 7.15, 16.66], [2.71, 9.69, 16.77], [1.45, 4.51, 16.87], [4.11, 0.99, 17.35], [1.22, 13.83, 17.82], [0.89, 2.11, 17.89], [4.54, 7.59, 17.93], [4.11, 11.64, 18.01], [1.32, 8.71, 18.48], [3.98, 5.18, 18.96], [2.71, 0.0, 19.06], [3.69, 2.54, 19.16], [1.39, 14.73, 19.17], [4.15, 6.77, 19.27], [0.03, 15.59, 19.46], [4.12, 11.21, 19.57], [5.34, 10.16, 19.92], [2.79, 7.38, 19.95], [3.97, 3.91, 19.96], [2.75, 10.42, 19.99], [1.4, 1.97, 20.12], [5.38, 7.08, 20.28], [1.78, 13.81, 20.43], [4.4, 12.47, 20.52], [5.34, 3.82, 20.86], [2.75, 3.99, 21.07], [3.98, 14.75, 21.26], [1.26, 11.81, 21.42], [4.07, 8.82, 21.69], [1.35, 5.88, 21.85], [2.68, 0.85, 22.04], [0.09, 1.02, 22.25], [0.93, 8.15, 22.58], [3.55, 6.81, 22.67], [-0.05, 13.55, 22.82], [4.02, 2.88, 22.99], [2.58, 10.21, 23.11], [1.45, 0.95, 23.13], [2.53, 13.25, 23.2], [-0.0, 10.47, 23.18], [1.21, 9.42, 23.54], [5.28, 5.06, 23.7], [1.17, 13.89, 23.84], [3.91, 5.93, 23.97], [1.72, 2.35, 23.87], [2.72, 4.83, 24.0], [1.35, 15.48, 24.15], [4.04, 11.85, 24.69], [1.15, 8.95, 25.1], [0.75, 13.18, 25.22], [4.55, 2.48, 25.27], [3.98, 6.83, 25.33], [1.18, 3.95, 25.63], [3.57, 0.32, 26.64], [2.53, 10.9, 26.27], [3.52, 13.44, 26.54], [1.27, 9.88, 26.43], [4.0, 1.94, 26.67], [0.02, 10.91, 26.6], [3.87, 6.2, 26.85], [5.13, 5.18, 27.0], [2.56, 2.56, 27.11], [3.89, 14.71, 27.44], [2.39, 5.55, 26.99], [1.37, 12.72, 27.31], [5.13, 2.07, 27.82], [1.4, 8.96, 27.74], [4.1, 7.25, 28.06], [0.03, 14.74, 27.86], [2.87, 14.7, 28.73], [0.99, 6.9, 28.23], [1.52, 0.83, 28.22], [2.26, 10.14, 52.94], [0.89, 11.46, 51.78], [3.61, 11.46, 51.77], [2.24, 12.77, 50.62], [2.25, 10.13, 48.03], [0.89, 11.45, 46.88], [3.6, 11.45, 46.87], [2.24, 12.76, 45.72], [2.25, 10.13, 43.23], [0.89, 11.45, 42.07], [3.6, 11.45, 42.07], [2.24, 12.76, 40.91], [2.25, 10.13, 38.42], [0.89, 11.45, 37.27], [3.6, 11.45, 37.26], [2.24, 12.76, 36.11], [2.2, 10.19, 33.59], [0.8, 11.43, 32.43], [3.51, 11.46, 32.38], [2.19, 12.73, 31.14], [2.23, 15.4, 52.94], [0.96, 0.94, 51.78], [3.67, 0.93, 51.77], [2.31, 2.25, 50.62], [2.22, 15.39, 48.03], [0.95, 0.93, 46.88], [3.66, 0.93, 46.87], [2.3, 2.24, 45.72], [2.22, 15.39, 43.23], [0.95, 0.93, 42.07], [3.66, 0.93, 42.07], [2.3, 2.24, 40.91], [2.22, 15.39, 38.42], [0.95, 0.93, 37.27], [3.66, 0.93, 37.26], [2.3, 2.24, 36.11], [2.27, 15.32, 33.54], [1.03, 0.94, 32.58], [3.73, 0.92, 32.46], [2.33, 2.24, 31.38], [4.96, 12.77, 52.94], [3.59, 14.09, 51.78], [0.88, 14.09, 51.77], [4.94, 15.4, 50.62], [4.95, 12.76, 48.03], [3.59, 14.08, 46.88], [0.87, 14.08, 46.87], [4.94, 15.39, 45.72], [4.95, 12.76, 43.23], [3.59, 14.08, 42.07], [0.87, 14.08, 42.07], [4.94, 15.39, 40.91], [4.95, 12.76, 38.42], [3.59, 14.08, 37.27], [0.87, 14.08, 37.26], [4.94, 15.39, 36.11], [4.91, 12.78, 33.48], [3.61, 14.08, 32.19], [0.9, 14.08, 32.34], [4.97, 15.45, 31.2], [2.29, 4.88, 52.94], [0.92, 6.2, 51.78], [3.64, 6.2, 51.77], [2.27, 7.51, 50.62], [2.29, 4.87, 48.03], [0.92, 6.19, 46.88], [3.63, 6.19, 46.87], [2.27, 7.5, 45.72], [2.29, 4.87, 43.23], [0.92, 6.19, 42.07], [3.63, 6.19, 42.07], [2.27, 7.5, 40.91], [2.29, 4.87, 38.42], [0.92, 6.19, 37.27], [3.63, 6.19, 37.26], [2.27, 7.5, 36.11], [2.31, 4.86, 33.68], [0.94, 6.18, 32.62], [3.65, 6.19, 32.52], [2.26, 7.48, 31.41], [5.02, 2.25, 52.94], [3.65, 3.57, 51.78], [0.94, 3.57, 51.77], [5.0, 4.88, 50.62], [5.01, 2.24, 48.03], [3.65, 3.56, 46.88], [0.94, 3.56, 46.87], [5.0, 4.87, 45.72], [5.01, 2.24, 43.23], [3.65, 3.56, 42.07], [0.94, 3.56, 42.07], [5.0, 4.87, 40.91], [5.01, 2.24, 38.42], [3.65, 3.56, 37.27], [0.94, 3.56, 37.26], [5.0, 4.87, 36.11], [5.05, 2.22, 33.65], [3.67, 3.56, 32.45], [0.96, 3.56, 32.48], [5.03, 4.9, 31.35], [4.99, 7.51, 52.94], [3.62, 8.83, 51.78], [0.91, 8.83, 51.77], [4.97, 10.14, 50.62], [4.98, 7.5, 48.03], [3.62, 8.82, 46.88], [0.91, 8.82, 46.87], [4.97, 10.13, 45.72], [4.98, 7.5, 43.23], [3.62, 8.82, 42.07], [0.91, 8.82, 42.07], [4.97, 10.13, 40.91], [4.98, 7.5, 38.42], [3.62, 8.82, 37.27], [0.91, 8.82, 37.26], [4.97, 10.13, 36.11], [4.97, 7.54, 33.68], [3.58, 8.81, 32.47], [0.87, 8.81, 32.47], [4.92, 10.1, 31.23]], "largest_force_eV_per_A": 0.077}, "notes_on_the_results": {"warnings": ["Alone, the slab of La₂Si₂O₇ has states deep in its gap, as a face that isn't fully reconstructed does. Its bare levels, the dipole and the work may therefore be far from a real surface's, and so may the line-up where the crystals hardly bond.", "r²SCAN all but closes SnO's gap, so its edges are less sure."]}, "run_times": ["structure search with the learned potential PET-MAD and D3 (252 atoms): 574 s on 16 vCPUs (Intel Xeon).", "r²SCAN+rVV10 potentials and edges of a bulk crystal in our DFT code, 2 runs (4 to 44 atoms): 7 to 11 s each on 16 vCPUs (AMD EPYC, Intel Xeon).", "HSE06 band edges of a bulk crystal in our DFT code (44 atoms): 19 s on 60 vCPUs (AMD EPYC).", "HSE06 band edges of a bulk crystal in our DFT code (4 atoms): 8 s on 16 vCPUs (AMD EPYC).", "r²SCAN+rVV10 relaxation of a slab in our DFT code, 3 runs (120 to 252 atoms): 193 to 2,437 s each on 16 vCPUs (AMD EPYC).", "r²SCAN+rVV10 single point of a slab in our DFT code, 3 runs (120 to 252 atoms): 115 to 496 s each on 16 vCPUs (AMD EPYC, Intel Xeon)."]}